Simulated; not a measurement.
{"material": "P4₁32 Ta₃Al₂C(110) on P-4m2 AlGaAs₂(100) [zincblende (110)]", "family": "metals on semiconductors and insulators", "design": {"substrate": "AlGaAs2", "film": "Ta3Al2C", "fit": 1}, "method": "One abrupt interface between two stoichiometric slabs in vacuum, at 0 K, with the film strained to the substrate. Indices are on the axes of each space group's standard setting. Each crystal was relaxed beforehand in r²SCAN+rVV10 in VASP. The learned potential PET-MAD ranked its faces and endings, and with D3 chose the arrangement, and but for magnetic metals and some other magnets set the film's thinning and inner displacements and each slab's far face, which DFT holds as they are. r²SCAN+rVV10 in our DFT code (PAW, 480 eV, dipole correction) relaxed up to 6 Å on each side of the interface, and the same atoms of each slab alone, for up to three pairs of endings. The values are those of the pair with the highest work of separation less the cost of its two cuts, which is the potential's less what the bare slabs gain in DFT. Band edges are those of the unstrained bulk crystals in HSE06, plus any spin–orbit shift from r²SCAN in VASP, lined up by the atoms' potentials in each slab's middle, and followed to the interface along any field there.", "check_against_measurements": {"summary": "The barriers were compared with published measurements on 249 pairs, whatever face was measured and with a pair's two barriers related by its measured gap, and were 0.45 eV off for electrons and 0.53 for holes (root mean square), with the largest misses on wide gaps. Their differences between two substrates under one metal beat predicting none, though for electrons only narrowly without the gaps of over 5 eV, but those between two metals on one substrate didn't: they were 0.44 eV off against 0.38, though 70% of those measured at 0.2 eV or more had the right sign. The works were compared with those of 62 pairs, mostly from liquid drops on ceramics or glass and then raised by 28% (the median by which the solid metals' calculated surface energies exceed their liquids' measured surface tensions), and were 0.76 J/m² too high on average, most of all on nitrides, SiC and diamond, and their differences were worse than predicting none (1.04 against 0.54 J/m²). The dipole is unchecked. Where two metals' barriers were calculated to differ by 0.65 eV or more, the measured difference was typically a third of that, so a ranking of metals is the calculation's, and may not hold in real contacts. The 25 electron barriers that were calculated at 0.6 eV or less, with 1.5 eV or more for holes, were 0.5 eV too low on average. About a fifth of the library was added after this comparison: most of its magnets, ordered alloys and semimetals, every crystal of over 24 atoms, and those with Pr, Nd or a noble gas. Eleven electron barriers with those metals, seven of them Cr's, were then 0.77 eV off, or 0.43 without Cr on BN, which was 2.2 eV too low. Three more were stopped unfinished.", "properties": {"electron barrier": {"bar": "missed, with an error in a change of substrate of 0.63 eV, against a bar of 0.40 and 1.31 for predicting no change", "least_change_taken_as_resolved": "0.65 eV"}, "hole barrier": {"bar": "missed, with an error in a change of substrate of 0.80 eV, against a bar of 0.40 and 1.71 for predicting no change", "least_change_taken_as_resolved": "0.8 eV"}}, "failed": {"a barrier's change between two metals on one substrate": "an error of 0.44 eV, against a bar of 0.40 and 0.38 for predicting no change", "work of separation": "an error in a change of 1.04 J/m², against a bar of 0.45 and 0.54 for predicting no change"}}, "known_limit": "Against measurements of liquid metals on crystals with a gap, this method's works of separation did worse than predicting no change. They are those of ideal, clean faces, and can be many times the measured ones, above all on diamond, SiC and nitrides.", "warnings": ["Under this face, AlGaAs₂'s ordered cell has planes with unlike shares of Ga and Al, where a random alloy's are alike. So its bare levels and the values belong to this ordering and ending, and needn't be the alloy's.", "AlGaAs₂ is a small ordered cell, which stands for a crystal whose mixed atoms are usually disordered. Its gap and band edges may differ from a random one's by a few tenths of an eV.", "Nothing tests how far the two crystals would react in time, or whether this interface could be grown. Other faces, endings or oxygen contents can give very different values."], "caution": "Some of these results are doubtful; see the notes after them.", "substrate": {"formula": "AlGaAs2", "space_group": "P-4m2", "lattice_lengths_A": [3.996, 3.996, 5.672], "face": "(100)", "cells_in_the_ending": 1, "outer_planes_before_relaxing": "AlAs, GaAs at 2.0 Å", "on_the_relaxed_bare_face": "each element's outermost atom lies at a depth of 0.0 Å for As, 0.7 Å for Al and 2.1 Å for Ga", "hse06_gap_eV": 1.75, "r2scan_rvv10_gap_without_spin_orbit_coupling_eV": 1.46, "spin_orbit_coupling_included": true, "bare_ionisation_energy_eV": 5.41, "bare_electron_affinity_eV": 3.66}, "film": {"formula": "Ta3Al2C", "space_group": "P4_132", "lattice_lengths_A": [7.043, 7.043, 7.043], "face": "(110)", "cells_in_the_ending": 1, "outer_planes_before_relaxing": "Ta₂Al₂, Al₂C at 0.8 Å, Ta₂ at 1.2 Å, Ta at 1.6 Å", "on_the_relaxed_bare_face": "each element's outermost atom lies at a depth of 0.0 Å for Al, 0.1 Å for Ta and 1.0 Å for C", "note": "The lattice lengths are the unstrained crystal's, and the bare levels the strained film's.", "bare_work_function_eV": 4.28}, "fit": "1 cell of Ta₃Al₂C(110) on 3 of AlGaAs₂(100), with [001] along [011], in 68.0 Å² and 144 atoms; the film is strained by −1.4% and −1.7% in the plane and +1.0% along its normal", "values": {"electron_barrier_eV": 0.92, "hole_barrier_eV": 0.83, "work_of_separation_J_per_m2": 1.95, "shortest_distance_across_A": 2.12, "interface_dipole_eV": -0.31}, "standard_errors": {}, "definitions": {"electron_barrier_eV": "The substrate's conduction edge less the Fermi level.", "hole_barrier_eV": "The Fermi level less the substrate's valence edge.", "work_of_separation_J_per_m2": "The energy to part the interface into two relaxed slabs, with the film still strained.", "shortest_distance_across_A": "The shortest distance between an atom of the substrate and one of the film.", "interface_dipole_eV": "How far joining raises the film's levels against the substrate's, from where a common vacuum level puts them."}, "search": ["the learned potential PET-MAD, with D3's dispersion, relaxed 48 placings of 6 pairs of endings, and has a work of separation of 2.12 J/m² for this one", "AlGaAs₂ ends, before relaxing and in one cell of its face, in AlAs, GaAs at 2.0 Å", "Ta₃Al₂C ends, before relaxing and in one cell of its face, in Ta₂Al₂, Al₂C at 0.8 Å, Ta₂ at 1.2 Å, Ta at 1.6 Å", "AlGaAs₂'s indices are on its ordered cell's axes, and its (100) is the (110) face of its parent zincblende", "Ta₃Al₂C is chiral, and the search may have laid it in either hand"], "other_endings": ["in the same DFT with Ta₃Al₂C ending in Ta₂Al₂, Ta₂Al₂ at 1.0 Å, Al₂C at 1.8 Å, Ta₂ at 2.2 Å, which ranks 0.09 J/m² behind: electron barrier 0.82 eV, hole barrier 0.93 eV, dipole −0.37 eV and work of separation 2.02 J/m², with a bare work function of 4.12 eV for Ta₃Al₂C and Ta–As nearest across (its joined cell's furthest atom, of Al, moved 0.82 Å)", "in the same DFT with AlGaAs₂ ending in GaAs, AlAs at 2.0 Å, which ranks 0.11 J/m² behind: electron barrier 0.89 eV, hole barrier 0.86 eV, dipole −0.37 eV and work of separation 1.84 J/m², with a bare ionisation energy of 5.50 eV for AlGaAs₂ and C–Ga nearest across (its joined cell's furthest atom, of Ga, moved 1.48 Å; less sure, for a rearranged joined cell and the start of a reaction or of mixing)"], "bonding": "shortest distance across 2.12 Å (C–Al, the film's atom first); contacts within 1.17 times their covalent radii and 0.7 Å of both atoms' shortest: C–Al 1.5 per nm² at 2.12 Å, Ta–As 8.8 per nm² at 2.55–2.94 Å, Al–Al 1.5 per nm² at 2.60 Å, Al–As 1.5 per nm² at 2.70 Å, Ta–Al 5.9 per nm² at 2.74–2.97 Å", "structure": {"cell_A": [[3.996, 5.672, 0.0], [-7.992, 5.672, 0.0], [0.0, 0.0, 51.2]], "symbols": "Ga As Al As Ga As Al As Ga As Al As Ga As Al As Ga As Al As Ga As Al As Ga As Al As Ga As Al As Ga As Al As Ga As Al As Ga As Al As Ga As Al As Ga As Al As Ga As Al As Ga As Al As Ga As Al As Ga As Al As Ga As Al As Ta Ta Al Al Al Al C Ta Ta Ta Ta Ta C C Ta Ta Ta Al Al C Al Al Ta Ta Ta Ta Al Al Al Al C Ta Ta Ta Ta Ta C C Ta Ta Ta Al Al C Al Al Ta Ta Ta Ta Al Al Al Al C Ta Ta Ta Ta Ta C C Ta Ta Ta Al Al C Al Al Ta Ta", "substrate_atoms": 72, "positions_from_the_learned_potential_A": [[-4.0, 5.25, 7.38], [-2.0, 9.75, 6.69], [-2.0, 8.52, 8.82], [-4.0, 7.1, 8.94], [-3.99, 5.65, 10.94], [-2.0, 9.89, 10.89], [-2.0, 8.51, 12.91], [-4.0, 7.09, 12.91], [-4.0, 5.67, 14.91], [-2.0, 9.92, 14.91], [-2.0, 8.51, 16.91], [-4.0, 7.09, 16.91], [-4.0, 5.67, 18.91], [-2.0, 9.92, 18.91], [-2.0, 8.51, 20.91], [-4.0, 7.09, 20.91], [-4.0, 5.67, 22.9], [-2.0, 9.92, 22.9], [-2.01, 8.56, 25.0], [-4.01, 7.1, 24.94], [-4.16, 5.69, 26.95], [-2.0, 9.75, 27.2], [-1.85, 8.25, 29.62], [-4.29, 7.32, 28.97], [-4.0, 10.93, 7.38], [1.99, 4.08, 6.69], [2.0, 2.85, 8.82], [-0.0, 1.43, 8.94], [-3.99, 11.33, 10.94], [2.0, 4.22, 10.89], [2.0, 2.84, 12.91], [-0.0, 1.42, 12.91], [0.0, 0.0, 14.91], [2.0, 4.25, 14.91], [2.0, 2.84, 16.91], [-0.0, 1.42, 16.91], [0.0, 0.0, 18.91], [2.0, 4.25, 18.91], [2.0, 2.84, 20.91], [-0.0, 1.42, 20.91], [0.0, 0.0, 22.9], [2.0, 4.25, 22.9], [-5.99, 8.49, 24.89], [0.02, 1.42, 24.83], [-3.89, 11.22, 26.71], [2.06, 4.26, 26.89], [2.24, 3.94, 29.32], [0.13, 1.63, 28.36], [-0.0, 5.25, 7.38], [-2.0, 4.08, 6.69], [-2.0, 2.85, 8.82], [-0.0, 7.1, 8.94], [0.0, 5.65, 10.94], [-2.0, 4.22, 10.89], [-2.0, 2.84, 12.91], [-0.0, 7.09, 12.91], [-0.0, 5.67, 14.91], [-2.0, 4.25, 14.91], [-2.0, 2.84, 16.91], [-0.0, 7.09, 16.91], [-0.0, 5.67, 18.91], [-2.0, 4.25, 18.91], [-2.0, 2.84, 20.91], [-0.0, 7.09, 20.91], [-0.0, 5.67, 22.9], [-2.0, 4.25, 22.9], [-2.0, 2.83, 24.86], [-0.02, 7.14, 24.88], [0.06, 5.63, 26.79], [-2.07, 4.42, 26.75], [-1.97, 2.8, 28.45], [0.17, 6.77, 28.96], [1.94, 5.53, 44.48], [-5.83, 8.4, 44.49], [-0.64, 6.58, 44.51], [-3.26, 7.35, 44.51], [-0.3, 4.02, 43.96], [-3.6, 9.91, 43.96], [-3.95, 4.13, 43.51], [-2.6, 2.49, 43.28], [-5.29, 5.78, 43.29], [0.05, 1.29, 43.01], [-2.51, 5.38, 42.65], [-1.4, 8.56, 42.65], [2.04, 6.22, 42.53], [-5.94, 7.72, 42.54], [2.05, 4.13, 42.01], [-3.95, 7.69, 41.63], [0.05, 6.25, 41.63], [-3.18, 10.4, 41.35], [-0.72, 3.54, 41.34], [-1.95, 6.97, 41.26], [-4.74, 5.16, 40.56], [-3.15, 3.11, 40.56], [-6.58, 7.43, 40.45], [2.67, 6.51, 40.45], [-1.95, 8.42, 39.64], [-1.95, 5.52, 39.63], [-4.72, 9.41, 39.49], [0.82, 4.53, 39.49], [-4.29, 6.96, 38.78], [0.39, 6.98, 38.77], [0.05, 1.3, 38.79], [-6.58, 5.32, 38.4], [-1.32, 2.94, 38.39], [-3.95, 4.13, 37.99], [1.41, 2.46, 37.53], [2.68, 5.81, 37.52], [-1.95, 9.1, 37.52], [-1.95, 4.84, 37.53], [-1.95, 6.97, 37.06], [0.05, 4.88, 36.66], [-3.95, 9.06, 36.66], [0.82, 7.59, 36.27], [-4.72, 6.35, 36.28], [2.05, 4.13, 36.26], [-0.73, 2.32, 35.58], [-7.16, 5.94, 35.57], [-2.58, 4.61, 35.43], [-1.32, 9.33, 35.42], [2.03, 5.58, 34.61], [-5.94, 8.35, 34.61], [-0.73, 6.57, 34.47], [-3.17, 7.38, 34.47], [-0.31, 4.11, 33.74], [-3.6, 9.83, 33.73], [-3.95, 4.13, 33.79], [-2.59, 2.48, 33.37], [-5.31, 5.79, 33.35], [0.04, 1.3, 33.02], [-2.6, 5.29, 32.5], [-1.31, 8.68, 32.49], [2.04, 6.23, 32.52], [-5.94, 7.7, 32.54], [2.03, 4.13, 32.03], [-3.91, 7.74, 31.66], [0.01, 6.23, 31.65], [-3.27, 10.42, 31.16], [-0.64, 3.54, 31.2], [-1.96, 6.95, 31.36], [-4.72, 5.2, 30.55], [-3.15, 3.19, 30.72], [-6.54, 7.27, 30.55], [2.64, 6.63, 30.51]], "relaxed_positions_A": [[-4.0, 5.25, 7.38], [-2.0, 9.75, 6.69], [-2.0, 8.52, 8.82], [-4.0, 7.1, 8.94], [-3.99, 5.65, 10.94], [-2.0, 9.89, 10.89], [-2.0, 8.51, 12.91], [-4.0, 7.09, 12.91], [-4.0, 5.67, 14.91], [-2.0, 9.92, 14.91], [-2.0, 8.51, 16.91], [-4.0, 7.09, 16.91], [-4.0, 5.67, 18.91], [-2.0, 9.92, 18.91], [-2.0, 8.51, 20.91], [-4.0, 7.09, 20.91], [-4.0, 5.67, 22.9], [-2.0, 9.92, 22.9], [-2.0, 8.56, 25.0], [-4.0, 7.1, 24.92], [-4.15, 5.69, 26.93], [-1.99, 9.74, 27.18], [-1.85, 8.21, 29.7], [-4.29, 7.29, 28.97], [-4.0, 10.93, 7.38], [1.99, 4.08, 6.69], [2.0, 2.85, 8.82], [-0.0, 1.43, 8.94], [-3.99, 11.33, 10.94], [2.0, 4.22, 10.89], [2.0, 2.84, 12.91], [0.0, 1.42, 12.91], [0.0, 0.0, 14.91], [2.0, 4.25, 14.91], [2.0, 2.84, 16.91], [0.0, 1.42, 16.91], [0.0, 0.0, 18.91], [2.0, 4.25, 18.91], [2.0, 2.84, 20.91], [0.0, 1.42, 20.91], [0.0, 0.0, 22.9], [2.0, 4.25, 22.9], [-5.98, 8.51, 24.91], [0.03, 1.44, 24.82], [-3.86, 11.26, 26.71], [2.08, 4.28, 26.9], [2.32, 3.94, 29.35], [0.13, 1.66, 28.39], [-0.0, 5.25, 7.38], [-2.0, 4.08, 6.69], [-2.0, 2.85, 8.82], [-0.0, 7.1, 8.94], [0.0, 5.65, 10.94], [-2.0, 4.22, 10.89], [-2.0, 2.84, 12.91], [0.0, 7.09, 12.91], [0.0, 5.67, 14.91], [-2.0, 4.25, 14.91], [-2.0, 2.84, 16.91], [0.0, 7.09, 16.91], [0.0, 5.67, 18.91], [-2.0, 4.25, 18.91], [-2.0, 2.84, 20.91], [0.0, 7.09, 20.91], [0.0, 5.67, 22.9], [-2.0, 4.25, 22.9], [-2.01, 2.82, 24.86], [-0.02, 7.11, 24.89], [0.05, 5.61, 26.8], [-2.07, 4.39, 26.75], [-2.01, 2.76, 28.46], [0.15, 6.79, 28.96], [1.93, 5.52, 44.54], [-5.84, 8.39, 44.54], [-0.64, 6.57, 44.56], [-3.26, 7.34, 44.57], [-0.3, 4.0, 44.02], [-3.6, 9.9, 44.02], [-3.95, 4.12, 43.57], [-2.61, 2.48, 43.34], [-5.3, 5.77, 43.34], [0.04, 1.28, 43.07], [-2.51, 5.36, 42.7], [-1.4, 8.55, 42.7], [2.04, 6.21, 42.59], [-5.95, 7.71, 42.59], [2.04, 4.12, 42.06], [-3.96, 7.68, 41.69], [0.05, 6.24, 41.68], [-3.19, 10.38, 41.4], [-0.72, 3.53, 41.4], [-1.95, 6.96, 41.32], [-4.75, 5.14, 40.62], [-3.16, 3.1, 40.61], [-6.58, 7.42, 40.5], [2.67, 6.5, 40.5], [-1.95, 8.41, 39.69], [-1.96, 5.51, 39.69], [-4.73, 9.4, 39.54], [0.82, 4.52, 39.54], [-4.29, 6.95, 38.83], [0.39, 6.96, 38.83], [0.05, 1.29, 38.85], [-6.58, 5.31, 38.45], [-1.32, 2.93, 38.44], [-3.95, 4.12, 38.04], [1.41, 2.45, 37.58], [2.68, 5.8, 37.58], [-1.96, 9.09, 37.58], [-1.95, 4.83, 37.58], [-1.95, 6.96, 37.12], [0.04, 4.87, 36.71], [-3.95, 9.05, 36.71], [0.82, 7.58, 36.33], [-4.73, 6.34, 36.33], [2.04, 4.12, 36.31], [-0.73, 2.31, 35.62], [-7.17, 5.92, 35.61], [-2.59, 4.61, 35.47], [-1.31, 9.31, 35.47], [2.02, 5.57, 34.65], [-5.93, 8.35, 34.65], [-0.73, 6.57, 34.51], [-3.18, 7.36, 34.52], [-0.31, 4.11, 33.78], [-3.61, 9.82, 33.76], [-3.95, 4.12, 33.84], [-2.58, 2.47, 33.4], [-5.32, 5.78, 33.37], [0.03, 1.29, 33.04], [-2.6, 5.28, 32.55], [-1.31, 8.69, 32.55], [2.01, 6.22, 32.54], [-5.94, 7.68, 32.56], [2.01, 4.11, 32.07], [-3.91, 7.72, 31.7], [-0.0, 6.25, 31.67], [-3.3, 10.41, 31.2], [-0.62, 3.54, 31.25], [-1.98, 6.95, 31.39], [-4.75, 5.17, 30.58], [-3.14, 3.19, 30.76], [-6.53, 7.26, 30.56], [2.63, 6.65, 30.53]], "largest_force_eV_per_A": 0.034}, "notes_on_the_results": {"warnings": ["The joined cell has rearranged, moving an atom of Al in AlGaAs₂ by 1.2 Å, and another search could end elsewhere."]}, "run_times": ["structure search with the learned potential PET-MAD and D3 (144 atoms): 412 s on 16 vCPUs (AMD EPYC).", "r²SCAN+rVV10 potentials and edges of a bulk crystal in our DFT code (4 atoms): 7 s on 16 vCPUs (Intel Xeon).", "HSE06 band edges of a bulk crystal in our DFT code (4 atoms): 9 s on 16 vCPUs (AMD EPYC).", "r²SCAN+rVV10 relaxation of a slab in our DFT code, 7 runs (72 to 144 atoms): 46 to 426 s each on 16 vCPUs (AMD EPYC, Intel Xeon).", "r²SCAN+rVV10 single point of a slab in our DFT code, 3 runs (144 atoms): 209 to 226 s each on 60 vCPUs (AMD EPYC, Intel Xeon).", "r²SCAN+rVV10 single point of a slab in our DFT code, 4 runs (72 atoms): 64 to 110 s each on 16 vCPUs (AMD EPYC, Intel Xeon)."]}